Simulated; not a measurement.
{"property": "nucleation of a metal on a surface: a small cluster, flat against heaped", "metal": "Fe", "atoms": 4, "substrate": "bare monoclinic HfO₂(-111)", "series": ["Fe clusters on bare monoclinic HfO₂(-111), by the number of atoms", "Clusters of 4 atoms on bare monoclinic HfO₂(-111), by the metal", "Clusters of 4 Fe atoms, by the substrate"], "slab": "The slab was cut from the bulk crystal, with 3 trilayers, of which the lowest is held. Its back is bare and relaxed. Its cell has 108 atoms.", "method": "Plane-wave PAW DFT, with a dipole correction, a 2×2 k-mesh and 0.03 eV of Gaussian smearing, from which the energies are extrapolated to none. r²SCAN+rVV10 (cutoff 570 eV) chose the structures. PBEsol (510 eV) and rev-vdW-DF2 (510 eV) relaxed those again wherever they give a value, with no wider search. All are on r²SCAN+rVV10's lattice. HSE06+D3(BJ) (510 eV) gives single points on r²SCAN+rVV10's structures. In the DFT code each final energy had a search for lower electronic states with collinear spins, which doesn't try every magnetic order. There is no spin–orbit, zero-point or thermal term, and no vibrations were calculated. The free atom is in each method's lowest state, which needn't be the real atom's.", "search": "The learned potentials PET-MAD-S v1.6.0 and PET-OMat-S v1.0.0 (with D3) and a third one relaxed 450 random, grown and altered starts, and any that split or came within 4.3 Å of its periodic image was dropped. r²SCAN+rVV10 at 450 eV on a 1×1 k-mesh shifted off Γ began to relax 23 of their low structures, and went on with 9, of which 3 had the full settings. A potential also chose some of the relaxations' steps, but every structure here ends on DFT's own forces (at most 0.06 eV/Å, or 0.08 in the other relaxed methods).", "definitions": "A cluster is heaped if an atom sits on top of others, or stands over 1.2 Å above one and clearly further from the slab, so an upright one counts. Any other is called flat, and can be tilted, puckered or even three-dimensional. Either may be a saddle. One under which a bond of the slab has parted counts apart, as reacted. Reactions, alloying and defects weren't searched for. But for their difference, the energies are of the lower of flat and heaped, and a positive binding is a gain.", "known_errors": "This method missed our own marks against measurements. In r²SCAN+rVV10, dimers' binding on metals had a median error of 47% (0.09 eV; always guessing the measured median gives 34%), too strong in 6 of 14, with the right sign in 10 of 11 changes over 0.1 eV. Lone atoms' binding, nearly all on metals, had a median error of 26% (0.53 eV; always guessing the measured median gives 15%), too strong in 21 of 26, with the right sign in 48 of 62 changes over 0.1 eV. Whether the flat cluster of six is the lower gave the observed wetting in 50 of 59 pairs, and wrongly said 'wets' in 9 and 'does not wet' in 0, while guessing that metals alone are wetted gets 50. No nitride, silica or passivated face was among these. A search of twice the effort from another seed, on 25 random pairs of this sort, ended over 0.1 eV lower for 8 of 129 structures and as much higher for 1 (by at most 1.2 eV, or 11% of that one's binding against free atoms). It found 6 forms that the first hadn't, and missed 3. With a denser mesh (and a metal one layer thicker) or a wider sheet, the binding per atom of 12 clusters of four against free atoms moved by at most 0.09 eV (2%). Heaped less flat moved by at most 0.11 eV (10% of its mean size), but for one case whose new search missed the lowest heap, by 2.0 eV.", "doubts": ["Some of these results are doubtful; see the notes after them."], "energies_eV": {"heaped less flat, for the whole cluster (positive if flat is lower)": {"r²SCAN+rVV10": 0.01, "PBEsol": 0.07, "rev-vdW-DF2": -0.05, "HSE06+D3(BJ)": 0.23}, "binding per atom, against lone adatoms": {"r²SCAN+rVV10": 0.96, "PBEsol": 1.53, "rev-vdW-DF2": 1.39, "HSE06+D3(BJ)": 0.53}, "binding of the last atom, against a lone adatom": {"r²SCAN+rVV10": 1.4, "PBEsol": 2.22, "rev-vdW-DF2": 2.03}, "energy per atom over the bulk metal": {"r²SCAN+rVV10": 1.87, "PBEsol": 2.02, "rev-vdW-DF2": 1.88}, "binding per atom, against free atoms": {"r²SCAN+rVV10": 3.01, "PBEsol": 3.64, "rev-vdW-DF2": 3.16, "HSE06+D3(BJ)": 2.22}, "binding against two clusters, of 2 and 2 atoms": {"r²SCAN+rVV10": 1.75, "PBEsol": 2.48, "rev-vdW-DF2": 2.24, "HSE06+D3(BJ)": 1.36}}, "agreement_on_the_sign": {"heaped less flat, for the whole cluster (positive if flat is lower)": "too close to tell, as a value is within 0.05 eV of zero", "binding per atom, against lone adatoms": "all 4 methods agree"}, "structures_in_r²SCAN+rVV10": {"surface_cell_ang": [[11.87, 0.0], [-4.94, 11.03]], "flat": {"shape": "planar", "raised_atoms": 0, "distances_between_neighbours_ang": [2.26, 2.32, 2.38, 2.44, 2.51], "each_atom's_nearest_in_the_slab_ang": ["O 2.03, O 2.18", "O 2.10", "O 2.05", "O 1.95"], "heights_over_the_clean_slab's_highest_atom_but_H_ang": [0.68, 1.0, 0.98, 1.26], "largest_move_of_a_slab_atom_but_H_ang": 0.33, "bader_charge_e": 0.69, "atoms'_Hirshfeld_moments_muB": [3.0, 3.3, 2.6, 3.4], "moment_of_the_cell_muB": 12.0, "highest_filled_and_lowest_empty_level_on_the_mesh_from_the_vacuum_eV": [-4.03, -3.14], "binding_within_the_cluster_lifted_off_and_frozen_eV": 6.79, "binding_of_that_frozen_cluster_to_the_slab_eV": 5.26, "distance_to_its_periodic_image_ang": 9.3, "atoms_from_its_middle_ang": ["Fe -0.86 0.88 -0.30", "Fe -1.47 -1.34 0.02", "Fe 0.93 -0.87 0.00", "Fe 1.40 1.33 0.28"], "nearest_slab_atoms_ang": ["O 1.95 2.30 -1.32", "O -1.08 2.80 -0.93", "O 2.03 -1.81 -1.44", "O -1.89 -1.81 -1.98", "O -1.16 0.57 -2.44", "Hf 0.07 -1.23 -2.35", "Hf 0.15 2.17 -2.51", "Hf 3.15 0.18 -1.77", "Hf -3.16 -0.04 -2.10", "O -1.64 -4.29 -0.98", "O -4.31 -1.65 -1.44", "O -3.74 2.02 -1.53", "O 1.33 0.34 -3.10", "Hf -3.20 -3.49 -1.92"]}, "heaped": {"shape": "three-dimensional", "raised_atoms": 1, "distances_between_neighbours_ang": [2.28, 2.3, 2.3, 2.32, 2.43, 3.21], "each_atom's_nearest_in_the_slab_ang": ["O 1.99, O 2.08", "O 1.97, O 2.11", "Hf 2.93, O 3.09", "Hf 3.28"], "heights_over_the_clean_slab's_highest_atom_but_H_ang": [0.61, 0.72, 1.54, 1.97], "largest_move_of_a_slab_atom_but_H_ang": 0.32, "bader_charge_e": 0.51, "atoms'_Hirshfeld_moments_muB": [2.9, 2.7, 3.2, 3.3], "moment_of_the_cell_muB": 12.0, "highest_filled_and_lowest_empty_level_on_the_mesh_from_the_vacuum_eV": [-3.92, -3.14], "binding_within_the_cluster_lifted_off_and_frozen_eV": 6.88, "binding_of_that_frozen_cluster_to_the_slab_eV": 5.16, "distance_to_its_periodic_image_ang": 9.3, "atoms_from_its_middle_ang": ["Fe -0.05 1.58 -0.60", "Fe -0.17 -1.62 -0.49", "Fe 1.30 -0.02 0.33", "Fe -1.09 0.06 0.76"], "nearest_slab_atoms_ang": ["O -0.48 -3.44 -1.15", "O 0.07 3.49 -1.18", "O -0.08 1.27 -2.66", "O -0.85 -1.16 -2.43", "Hf 1.18 -0.53 -2.55", "Hf -2.06 0.62 -2.33", "Hf 1.29 2.87 -2.75", "Hf -2.17 -2.78 -2.18", "O -2.63 2.79 -1.76", "O 3.18 -1.02 -1.92", "O 1.55 -2.55 -3.14", "O -3.26 -0.96 -1.69"]}}, "states_in_HSE06+D3(BJ)": {"flat": {"moment_of_the_cell_muB": 12.0, "highest_filled_and_lowest_empty_level_on_the_mesh_from_the_vacuum_eV": [-4.2, -2.63]}, "heaped": {"moment_of_the_cell_muB": 12.0, "highest_filled_and_lowest_empty_level_on_the_mesh_from_the_vacuum_eV": [-4.25, -2.55]}, "clean slab": {"band_edges_from_the_vacuum_on_a_2x2_mesh_through_Gamma_eV": [-7.52, -1.91]}, "D3's_part_of_heaped_less_flat_which_can_jump_with_coordination_eV": 0.21}, "lone_adatom": {"binding_against_the_free_atom_eV": {"r²SCAN+rVV10": 2.05, "PBEsol": 2.11, "rev-vdW-DF2": 1.77, "HSE06+D3(BJ)": 1.69}, "in_r²SCAN+rVV10": {"each_atom's_nearest_in_the_slab_ang": ["O 1.89"], "heights_over_the_clean_slab's_highest_atom_but_H_ang": [1.02], "largest_move_of_a_slab_atom_but_H_ang": 0.35, "bader_charge_e": 0.19, "atoms'_Hirshfeld_moments_muB": [3.8], "moment_of_the_cell_muB": 4.0, "highest_filled_and_lowest_empty_level_on_the_mesh_from_the_vacuum_eV": [-4.47, -2.74]}}, "free_atom's_unpaired_electrons": {"r²SCAN+rVV10": 4.0, "PBEsol": 4.0, "rev-vdW-DF2": 4.0, "HSE06+D3(BJ)": 4.0}, "bulk_metal_cohesive_energy_eV": {"r²SCAN+rVV10": 4.88, "PBEsol": 5.66, "rev-vdW-DF2": 5.03}, "clean_slab_in_r²SCAN+rVV10": {"band_edges_from_the_vacuum_on_a_2x2_mesh_through_Gamma_eV": [-6.84, -2.35]}, "other_runs": "Those of the lone adatom, the clean slab and the other references are in this pair's record of two atoms, and each smaller cluster's in its own.", "notes_on_the_results": {"doubts": ["With 1 Fe a reacted structure lies lower in r²SCAN+rVV10, so the intact ones that the energies use are only metastable.", "The program questioned the state or energy of the flat cluster in HSE06+D3(BJ) (dispersion_reference_change)."]}, "run_times": ["relaxations with a learned potential, and not DFT, 5 runs (112 atoms): 1 to 22 s each on one shared H100.", "search for a cluster's structures on the learned potential PET-MAD-S v1.6.0 (112 atoms): 765 s on 8 vCPUs (Intel Xeon).", "search for a cluster's structures on the learned potential PET-OMat-S v1.0.0 (112 atoms): 397 s on 8 vCPUs (Intel Xeon).", "r²SCAN+rVV10 points of a first look at a cluster, in the DFT code, 8 runs (112 atoms): 145 to 589 s each on 8 vCPUs (AMD EPYC, AMD EPYC 9755, Intel Xeon).", "r²SCAN+rVV10 points of a first look at a cluster (first steps chosen on PET-MAD-S v1.6.0, corrected to them), in the DFT code, 9 runs (112 atoms): 270 to 634 s each on 8 vCPUs (AMD EPYC 9755, Intel Xeon).", "r²SCAN+rVV10 points of a first look at a cluster (first steps chosen on PET-OMat-S v1.0.0, corrected to them), in the DFT code, 6 runs (112 atoms): 512 to 1,223 s each on 8 vCPUs (AMD EPYC 9755, Intel Xeon).", "r²SCAN+rVV10 points that relax a cluster, in the DFT code, 4 runs (112 atoms): 224 to 902 s each on 8 vCPUs (AMD EPYC, AMD EPYC 9755, Intel Xeon).", "r²SCAN+rVV10 points that relax a cluster (first steps chosen on PET-OMat-S v1.0.0, corrected to them), in the DFT code, 3 runs (112 atoms): 680 to 2,075 s each on 8 vCPUs (AMD EPYC 9755, Intel Xeon).", "r²SCAN+rVV10 points that relax a cluster (first steps chosen on PET-MAD-S v1.6.0, corrected to them), in the DFT code, 2 runs (112 atoms): 471 to 1,172 s each on 8 vCPUs (AMD EPYC, Intel Xeon).", "r²SCAN+rVV10 points that relax a cluster, with the search for lower states, in the DFT code, 3 runs (112 atoms): 2,655 to 6,224 s each on 16 vCPUs (AMD EPYC, Intel Xeon).", "PBEsol points that relax a cluster, with the search for lower states, in the DFT code, 2 runs (112 atoms): 1,315 to 1,898 s each on 16 vCPUs (AMD EPYC, Intel Xeon 6975P-C).", "rev-vdW-DF2 points that relax a cluster, with the search for lower states, in the DFT code, 2 runs (112 atoms): 1,361 to 1,843 s each on 16 vCPUs (Intel Xeon, Intel Xeon 6975P-C).", "HSE06+D3(BJ) single point of a cluster on its slab, with the search for lower states, in the DFT code, 2 runs (112 atoms): 365 to 509 s each on one H100.", "r²SCAN+rVV10 single points of a cluster lifted off its slab, with the search for lower states, in the DFT code, 2 runs (4 atoms): 1,289 to 2,161 s each on 8 vCPUs (AMD EPYC 9755, Intel Xeon)."]}